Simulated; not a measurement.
{"property": "how strain changes a point defect's energies", "host": "rutile SnO2", "formula": "SnO2", "defect": "N on a site of O paired with a vacancy of O", "symbol": "N_O–v_O", "method": "Plane-wave PAW DFT, in a supercell of 120 sites with one k-point away from Γ, Gaussian smearing of 0.01 eV and no symmetry, at 0 K and without vibrations, dispersion or spin–orbit coupling. Each charge starts from its own lowest site, structure and spin, which a search of many sites, rebonded shapes and random moves had found in r²SCAN and HSE06, without strain and with an older build. HSE06 relaxed the atoms to 0.005 eV/Å without strain, and to 0.01 at each strain of the series. DD-r²SCAN and r²SCAN each moved the atoms again, without strain. Each method has its own lattice and elastic constants, and its cutoff's middle is 510 eV in HSE06, 570 eV in DD-r²SCAN and 570 eV in r²SCAN. DD-r²SCAN is a dielectric-dependent global hybrid on r²SCAN, whose 24.3% of exact exchange is the inverse of r²SCAN's optical permittivity. G₀W₀ gives only the slope of the host's gap, on r²SCAN's orbitals and lattice and among 4×4×4 k-points, and warned that its gap or screening isn't converged. Each relaxed cell was searched for lower electronic states, with an open shell's net spin held. A strained one starts from the unstrained structure and magnetic order, so another form may come lower under strain. Dipoles come from the stress less the perfect supercell's, averaged over the defect's own symmetry. Charged formation energies have Kumagai and Oba's correction, with r²SCAN's static permittivity and its slope in the strain. Their dipoles take the band edge's own slope, in place of the program's estimated offset.", "known_error": "Against measurements, and as a share of their mean size, HSE06 missed the volumes of 12 dopants in Si, Ge, GaAs and diamond by 20% on average, the pressure shifts of 16 levels in Si, Ge, GaAs and InP by 19%, and the traceless dipoles of 6 defects in Si and diamond by 26%, with every clear sign right. Most of those levels' shifts are largely the band's own. No other host was checked, and so no oxide or nitride.", "definitions": "Strain and stress are positive in tension. The conventional cell's a lies along x and its b in the plane of x and y, and tensors are listed as xx, yy, zz, yz, xz and xy. The elastic dipole is minus the formation energy's slope in the strain, with the atoms' chemical potentials fixed. The relaxation volume is that energy's slope in the pressure, where 1 Å³ is 6.24 meV/GPa. It's the crystal's change of volume at a fixed number of sites. An atom's listed neighbours are only its nearest, and may leave out bonds that are over about a tenth longer. So these volumes and the series leave out the new site that a vacancy's atom may take elsewhere, which its formation volume and enthalpy would include. A charged defect's values depend on where its electrons go, and have the Fermi level tied to the valence band's top unless they name the conduction band. Where a strain splits either edge, dipoles and slopes take its mean, while the series takes the highest valence state and the lowest conduction one. Under biaxial strain the crystal is a film on the named plane with a free face, and under uniaxial stress a bar along the named direction with free sides, both by linear elasticity. The values hold only for the printed form and its copies under the host's symmetry. Any form on an unlike site or along an unlike bond wasn't strained, though it can lie close in energy and have slopes of the other sign.", "notes": ["By the search it can also take the charge +6, at which it wasn't strained.", "All the methods share a supercell and k-point that needn't have the host's symmetry. Where an unpaired electron has nearly equal orbitals to choose from, that can pick one or turn the dipole."], "host_crystal": {"space_group": "P4_2/mnm", "a_b_c_Å": {"HSE06": [4.755, 4.755, 3.188], "DD-r²SCAN": [4.721, 4.721, 3.172], "r²SCAN": [4.76, 4.76, 3.201]}, "volume_per_atom_Å3": {"HSE06": 12.01, "DD-r²SCAN": 11.78, "r²SCAN": 12.08}, "bulk_modulus_GPa": {"HSE06": 206, "DD-r²SCAN": 227, "r²SCAN": 203}, "elastic_constants_in_HSE06_GPa": {"C11": 259, "C12": 173, "C13": 155, "C33": 454, "C44": 101, "C66": 206}, "band_gap_eV": {"HSE06": 2.94, "DD-r²SCAN": 4.32, "r²SCAN": 1.78}, "gap_under_pressure_meV_per_GPa": {"HSE06": 55.0, "DD-r²SCAN": 53.7, "r²SCAN": 53.5, "G₀W₀": 69.0}, "dipole_to_add_per_unit_charge_for_the_conduction_band_in_HSE06_eV": [10.5, 10.5, 15.2, 0.0, 0.0, 0.0]}, "states": [{"charge": 2, "net_spin_μB": 1, "structure_in_HSE06": {"point_group_within_0.04_Å": "mm2", "in_words": "One N has 2 Sn at 2.06 Å and 1 Sn at 2.25 Å, and lies on a site of O, which in the perfect crystal has 3 neighbours at a mean 2.06 Å. A site of O, which in the perfect crystal has 3 neighbours at a mean 2.06 Å, is empty, with 3 Sn at 2.30 to 2.33 Å from its middle. The largest moments, in μB, are 0.83 on N.", "nearest_atoms_Å": ["N 0.88 0.89 0.00", "Sn 0.15 0.15 -1.78", "Sn 0.15 0.15 1.78", "Sn 2.47 2.47 0.00", "Sn -2.52 -2.53 0.00"]}, "Bader_charges_and_volumes_in_HSE06": "N -1.08 e and 14.3 Å³; the perfect host's O -1.32 e and 13.1 Å³; the perfect host's Sn +2.64 e and 9.8 Å³", "elastic_dipole_eV": {"HSE06": [4.0, 4.0, 10.6, 0.0, 0.0, 9.3], "DD-r²SCAN": [4.0, 4.0, 11.2, 0.0, 0.0, 9.4], "r²SCAN": [3.5, 3.5, 10.2, 0.0, 0.0, 8.2]}, "relaxation_volume_Å3": {"HSE06": 4.0, "DD-r²SCAN": 3.7, "r²SCAN": 3.7}, "relaxation_volume_with_the_Fermi_level_at_the_conduction_band_Å3": {"HSE06": 21.6, "DD-r²SCAN": 20.9, "r²SCAN": 20.9}, "slopes_of_the_formation_energy": {"meV_per_%_of_biaxial_strain": {"(0 0 1)": {"HSE06": -8, "DD-r²SCAN": -2, "r²SCAN": 1}}, "meV_per_%_of_strain_under_uniaxial_stress": {"[1 0 0]": {"HSE06": -2, "DD-r²SCAN": 0, "r²SCAN": 0}}}}, {"charge": 1, "net_spin_μB": 0, "structure_in_HSE06": {"point_group_within_0.1_Å": "mm2", "in_words": "One N has 3 Sn at 1.98 to 2.10 Å, and lies on a site of O, which in the perfect crystal has 3 neighbours at a mean 2.06 Å. A site of O, which in the perfect crystal has 3 neighbours at a mean 2.06 Å, is empty, with 3 Sn at 2.29 to 2.31 Å from its middle.", "nearest_atoms_Å": ["N -0.89 -0.89 0.00", "Sn -0.19 -0.19 -1.71", "Sn -0.19 -0.19 1.71", "Sn -2.37 -2.38 0.00", "Sn 2.52 2.53 0.00"]}, "Bader_charges_and_volumes_in_HSE06": "N -1.56 e and 14.9 Å³", "elastic_dipole_eV": {"HSE06": [3.5, 3.5, 6.8, 0.0, 0.0, 5.7], "DD-r²SCAN": [3.4, 3.4, 7.3, 0.0, 0.0, 5.7], "r²SCAN": [3.2, 3.2, 6.7, 0.0, 0.0, 5.0]}, "relaxation_volume_Å3": {"HSE06": 3.2, "DD-r²SCAN": 2.9, "r²SCAN": 3.0}, "relaxation_volume_with_the_Fermi_level_at_the_conduction_band_Å3": {"HSE06": 12.0, "DD-r²SCAN": 11.5, "r²SCAN": 11.6}, "slopes_of_the_formation_energy": {"meV_per_%_of_biaxial_strain": {"(0 0 1)": {"HSE06": -23, "DD-r²SCAN": -17, "r²SCAN": -17}}, "meV_per_%_of_strain_under_uniaxial_stress": {"[1 0 0]": {"HSE06": -5, "DD-r²SCAN": -3, "r²SCAN": -3}}}}], "levels": [{"transition": "(+2/+1)", "above_the_valence_band_eV": {"HSE06": 1.39, "DD-r²SCAN": 2.08, "r²SCAN": 0.59}, "growth_of_its_distance_from_the_valence_band_meV_per_GPa": {"HSE06": -5, "DD-r²SCAN": -5, "r²SCAN": -4}, "growth_of_its_distance_from_the_conduction_band_meV_per_GPa": {"HSE06": 60, "DD-r²SCAN": 59, "r²SCAN": 58}}], "agreement_of_the_methods": "Each of the defect's volumes and slopes has 3 methods. Of the 7 that aren't close to zero, they agree on every sign, and their range is a median 7% of the largest size. They agree on the order of the charges' volumes.", "series_in_HSE06": {"hydrostatic_pressure": {"volume_change_%": [-1.5, 0.0, 1.5], "pressure_GPa": [3.22, 0.0, -2.96], "band_gap_eV": [3.117, 2.944, 2.778], "charge_+2": {"change_in_formation_energy_meV": [72, 0, -82], "the_same_at_the_conduction_band_meV": [418, 0, -415], "mean_distance_from_N_to_its_3_nearest_Sn_Å": [2.11, 2.122, 2.135], "mean_distance_from_an_empty_site_of_O_to_its_neighbours_Å": [2.288, 2.308, 2.327]}, "charge_+1": {"change_in_formation_energy_meV": [55, 0, -66], "the_same_at_the_conduction_band_meV": [228, 0, -232], "mean_distance_from_N_to_its_3_nearest_Sn_Å": [2.01, 2.019, 2.029], "mean_distance_from_an_empty_site_of_O_to_its_neighbours_Å": [2.279, 2.298, 2.318]}, "(+2/+1)_above_the_valence_band_eV": [1.375, 1.392, 1.409]}, "biaxial_strain_on_(0 0 1)": {"strain_%": [-2.0, -1.0, 0.0, 1.0, 2.0], "stress_GPa": [-6.99, -3.38, 0.0, 3.14, 6.02], "volume_change_per_unit_strain": 1.32, "band_gap_eV": [3.184, 3.058, 2.944, 2.844, 2.76], "rise_of_the_valence_top_beyond_its_mean_slope_meV": [-8, -2, 0, -2, -9], "charge_+2": {"change_in_formation_energy_meV": [-21, 1, 0, -22, -64], "the_same_at_the_conduction_band_meV": [459, 229, 0, -222, -432], "mean_distance_from_N_to_its_3_nearest_Sn_Å": [2.107, 2.114, 2.122, 2.131, 2.14], "mean_distance_from_an_empty_site_of_O_to_its_neighbours_Å": [2.277, 2.293, 2.308, 2.323, 2.337]}, "charge_+1": {"change_in_formation_energy_meV": [3, 13, 0, -34, -88], "the_same_at_the_conduction_band_meV": [243, 127, 0, -134, -273], "mean_distance_from_N_to_its_3_nearest_Sn_Å": [2.01, 2.015, 2.019, 2.024, 2.029], "mean_distance_from_an_empty_site_of_O_to_its_neighbours_Å": [2.264, 2.281, 2.298, 2.315, 2.332]}, "(+2/+1)_above_the_valence_band_eV": [1.417, 1.404, 1.392, 1.38, 1.367]}, "uniaxial_stress_along_[1 0 0]": {"strain_%": [-1.0, 0.0, 1.0], "stress_GPa": [-1.34, 0.0, 1.36], "volume_change_per_unit_strain": 0.27, "band_gap_eV": [2.968, 2.944, 2.923], "charge_+2": {"change_in_formation_energy_meV": [-4, 0, -11], "the_same_at_the_conduction_band_meV": [44, 0, -54], "mean_distance_from_N_to_its_3_nearest_Sn_Å": [2.12, 2.122, 2.124], "mean_distance_from_an_empty_site_of_O_to_its_neighbours_Å": [2.304, 2.308, 2.311]}, "charge_+1": {"change_in_formation_energy_meV": [1, 0, -12], "the_same_at_the_conduction_band_meV": [25, 0, -33], "mean_distance_from_N_to_its_3_nearest_Sn_Å": [2.018, 2.019, 2.02], "mean_distance_from_an_empty_site_of_O_to_its_neighbours_Å": [2.294, 2.298, 2.302]}, "(+2/+1)_above_the_valence_band_eV": [1.397, 1.392, 1.392]}}, "run_times": ["HSE06 relaxation and search for lower states of the perfect supercell, in the DFT code (120 atoms): 27 s on one H200.", "HSE06 relaxation and search for lower states, in the DFT code, 2 runs (119 atoms): 21 to 29 s each on one H200.", "HSE06 relaxations and searches for lower states under strain of the perfect supercell, in the DFT code, 2 runs (120 atoms): 42 to 43 s each on one H200.", "HSE06 relaxations and searches for lower states under strain of the perfect supercell, in the DFT code (120 atoms): 67 s on one H100.", "HSE06 relaxations and searches for lower states under strain, in the DFT code, 2 runs (119 atoms): 7,473 to 7,777 s each on 8 vCPUs (AMD EPYC).", "DD-r²SCAN relaxation and search for lower states of the perfect supercell, in the DFT code (120 atoms): 31 s on one H200.", "DD-r²SCAN relaxation and search for lower states, in the DFT code, 2 runs (119 atoms): 609 to 991 s each on 16 vCPUs (AMD EPYC, Intel Xeon).", "r²SCAN relaxation and search for lower states of the perfect supercell, in the DFT code (120 atoms): 69 s on 8 vCPUs (AMD EPYC).", "r²SCAN relaxation and search for lower states, in the DFT code, 2 runs (119 atoms): 133 to 172 s each on 8 vCPUs (Intel Xeon)."]}